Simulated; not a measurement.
{"subject": "a clean grain boundary", "material": "HfN (rock salt)", "boundary": "Σ11 (113)[1-10] symmetric tilt boundary", "method": "Plane-wave PAW DFT in our DFT code, at 0 K, without vibrations or spin–orbit coupling. The cell is a periodic bicrystal of 36 atoms, with two equivalent boundaries about 13 Å apart. r²SCAN relaxed its atoms (to 0.01 eV/Å, from a shaken start in place of the program's test for saddles) and its third vector, with the other two held at r²SCAN's bulk lattice. The boundary's energy is the bicrystal's excess over the perfect crystal, on the same k-points in the plane. The work of separation is the energy to part one boundary into two faces in the same repeat, so it has no plastic work and no larger reconstruction. The faces are as the cut leaves them, and may keep part of the boundary. r²SCAN relaxed the faces on a coarser mesh, and their energy is on the bicrystal's. The values in PBEsol and RPBE are single points on r²SCAN's structures, scaled evenly to each method's own bulk volume. The bicrystal's mesh has 192 k-points, a Gaussian smearing of 0.15 eV is extrapolated to none, and the smooth cutoff's middle is 510 eV in r²SCAN, 480 eV in PBEsol and 480 eV in RPBE. The search for lower electronic states was on for these energies.", "search": "Potentials only proposed the structures. 722 trials, many with annealing, varied the grains' slide and the boundary's number of atoms, in repeats of up to 3 coincidence cells, at the crystal's own composition. Most ran on the learned potential NEP89, and the learned potential PET-MAD ranked the best. The first two searches, which were independent, ended on the same energy. r²SCAN relaxed 5 candidates, and this is the lowest that ended soundly, or the simplest within 0.003 J/m² plus 0.7% of it. The cut is the weakest that the potential found among 15 flat and wavy ones.", "lab_check": "Our energies of conducting compounds' boundaries have no lab check, as we found no usable measurement.", "our_tests": "These are of samples from all our crystals. Of 62 boundaries searched again, about three times as long and from other seeds, 4 fell by 3 to 5% in energy and no other by over 1%. In 30, grains 1.7 times as thick changed the energy by 1.3% on average (at most 6.5%), and the excess volume by 0.03 Å (10% of its mean). Relaxing 13 again, with no symmetry and the program's own tolerances and test for saddles, left 12 within 0.5%, while one grain of the other transformed. On six, VASP's r²SCAN was within 3% of our DFT code's in the work of separation, and in the energy within 4%, or 0.003 J/m² for a twin of 0.02.", "doubts": ["Its work of separation is an upper bound, as a larger repeat or a further search may find a weaker cut."], "geometry": {"relation": "The upper grain is the lower one turned by 180° about the boundary's normal.", "disorientation_deg": 50.5, "lower_grain's_directions": {"x": "[1-10]", "y": "[33-2]"}, "r²SCAN_lattice_constants_A": [4.525, 4.525, 4.525], "in_series": ["symmetric tilt about [1-10], at 50.5° (the tilt angle, which is 0° on (001))", "symmetric tilt about [11-2], at 63.0° (the tilt angle, which is 0° on (1-10))", "the misorientation of the (113) twin, on other planes through [1-10], at 0.0° (the plane's inclination to (113))"]}, "boundary_energy_J_m2": {"r²SCAN": 1.54, "PBEsol": 2.12, "RPBE": 1.394}, "work_of_separation_J_m2": {"r²SCAN": 3.0, "PBEsol": 2.92, "RPBE": 2.28}, "agreement": "The methods agree on the sign of the boundary's energy, and span 47% of r²SCAN's value. The methods agree on the sign of the work of separation, and span 24% of r²SCAN's value.", "r²SCAN_form": {"about": "A bond joins unlike atoms within 2.83 Å, so any between like atoms go uncounted. An atom is disturbed if its nearest shells, of twelve or more atoms, lie, as a root mean square, over a tenth of the shortest bond from their places in either grain. A hole's radius is the distance from its middle to the nearest nucleus. Counts are for one boundary.", "excess_volume_A3_per_A2": 0.87, "repeat_in_coincidence_cells": 1, "repeat's_area_A2": 17.0, "the_boundary's_plane_is": "no mirror or glide plane", "disturbed_atoms_per_nm2": 58.9, "net_bonds_missing_per_nm2": 23.6, "bonds_cut_in_separation_per_nm2": 11.8, "shortest_distances_A": {"bicrystal": {"Hf–Hf": 3.11, "Hf–N": 2.04, "N–N": 2.84}, "bulk": {"Hf–Hf": 3.2, "Hf–N": 2.26, "N–N": 3.2}}, "roomiest_hole's_radius_A": {"bicrystal": 2.26, "bulk": 1.96}}, "r²SCAN_sites": {"about": "The 10 most disturbed of the boundary's unlike sites, and then the bulk's.", "columns": ["element", "height_over_the_boundary_A", "in_each_repeat", "bonds", "shortest_bond_A", "mean_bond_A", "voronoi_volume_A3", "bader_charge_e"], "rows": [["N", -0.43, 1, 4, 2.04, 2.11, 13.1, -1.8], ["Hf", -0.26, 1, 5, 2.18, 2.31, 14.6, 1.91], ["Hf", 1.44, 1, 4, 2.04, 2.19, 15.4, 1.56], ["N", -1.54, 1, 5, 2.23, 2.28, 14.1, -1.88], ["N", 2.05, 1, 6, 2.2, 2.28, 11.7, -1.98], ["Hf", -2.1, 1, 6, 2.07, 2.23, 11.2, 2.29], ["N", 3.51, 1, 6, 2.2, 2.26, 11.6, -2.0], ["Hf", 2.66, 1, 5, 2.26, 2.29, 14.2, 1.47], ["N", -2.93, 1, 5, 2.23, 2.25, 12.4, -1.91], ["Hf", -3.52, 1, 6, 2.23, 2.25, 11.4, 2.18], ["Hf", "bulk", null, 6, 2.26, 2.26, 11.6, 2.02], ["N", "bulk", null, 6, 2.26, 2.26, 11.6, -2.02]]}, "r²SCAN_other_forms": [{"repeat_in_coincidence_cells": 2, "boundary_energy_J_m2": 1.555, "excess_volume_A3_per_A2": 0.8}, {"repeat_in_coincidence_cells": 2, "boundary_energy_J_m2": 1.631, "excess_volume_A3_per_A2": 0.78}], "r²SCAN_structure": {"about": "The relaxed bicrystal, in Cartesian Å. One boundary lies at z = 13.15, and the other at about 0.", "cell": [[3.2, 0.0, 0.0], [1.6, 5.306, 0.0], [0.0, 0.0, 26.291]], "atoms": ["Hf 2.40 3.45 1.44", "N 4.00 4.83 2.05", "Hf 0.80 1.00 2.66", "N 2.40 2.41 3.51", "Hf 4.00 3.87 4.10", "N 0.80 0.01 4.79", "Hf 2.40 1.44 5.49", "N 4.00 2.91 6.14", "Hf 2.40 4.32 6.88", "N 2.40 0.47 7.56", "Hf 0.80 1.93 8.20", "N 2.40 3.33 8.96", "Hf 4.00 4.79 9.63", "N 0.80 0.93 10.21", "Hf 2.40 2.28 11.05", "N 4.00 3.75 11.60", "N 2.40 1.06 12.71", "Hf 2.40 4.90 12.89", "Hf 2.40 1.86 14.59", "N 0.80 0.47 15.20", "Hf 4.00 4.30 15.81", "N 2.40 2.90 16.65", "Hf 0.80 1.44 17.24", "N 4.00 5.30 17.94", "Hf 2.40 3.86 18.64", "N 0.80 2.40 19.28", "Hf 2.40 0.99 20.03", "N 2.40 4.83 20.70", "Hf 4.00 3.37 21.34", "N 2.40 1.97 22.11", "Hf 0.80 0.51 22.78", "N 4.00 4.38 23.36", "Hf 2.40 3.02 24.19", "N 0.80 1.55 24.75", "N 2.40 4.24 25.86", "Hf 2.40 0.40 26.04"]}, "notes_on_the_results": {"doubts": ["In r²SCAN the cleaved cell is spin-polarised."]}, "run_times": ["search for the boundary's low forms, on the learned potential NEP89 (in LAMMPS) and the learned potential PET-MAD, 2 runs: 263 to 269 s each on 16 vCPUs (AMD EPYC).", "r²SCAN relaxation of the bulk, in our DFT code (2 atoms): 20 s on 16 vCPUs (AMD EPYC).", "r²SCAN relaxation of one form of the boundary, with single points of it and of the perfect crystal, in our DFT code, 5 runs (36 to 72 atoms): 145 to 368 s each on 16 vCPUs (AMD EPYC).", "r²SCAN single points of the bicrystal and the perfect crystal, in our DFT code, 3 runs (20 to 72 atoms): 620 to 2,258 s each on 16 vCPUs (AMD EPYC).", "search for the weakest cut, on the learned potential PET-MAD (36 atoms): 50 s on 16 vCPUs (Intel Xeon).", "r²SCAN relaxation and single point of the cleaved cell, in our DFT code (36 atoms): 1,239 s on 16 vCPUs (AMD EPYC).", "PBEsol relaxation of the bulk, in our DFT code (2 atoms): 17 s on 16 vCPUs (AMD EPYC).", "PBEsol single points of the bicrystal and the perfect crystal, in our DFT code (20 atoms): 254 s on 16 vCPUs (AMD EPYC).", "PBEsol single point of the cleaved cell, in our DFT code (36 atoms): 164 s on 16 vCPUs (AMD EPYC).", "RPBE relaxation of the bulk, in our DFT code (2 atoms): 18 s on 16 vCPUs (AMD EPYC).", "RPBE single points of the bicrystal and the perfect crystal, in our DFT code (20 atoms): 497 s on 16 vCPUs (AMD EPYC).", "RPBE single point of the cleaved cell, in our DFT code (36 atoms): 162 s on 16 vCPUs (AMD EPYC)."]}